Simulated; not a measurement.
{"material": "F-43m CdSe(100) on P4/nmm ThOS(001)", "family": "junctions of semiconductors and insulators", "design": {"substrate": "ThOS", "film": "CdSe F-43m", "fit": 1}, "method": "One abrupt interface between two stoichiometric slabs in vacuum, at 0 K, with the film strained to the substrate. Indices are on the axes of each space group's standard setting. Each crystal was relaxed beforehand in r²SCAN+rVV10 in VASP. The learned potential PET-MAD ranked its faces and endings, and with D3 chose the arrangement, and but for magnetic metals and some other magnets set the film's thinning and inner displacements and each slab's far face, which DFT holds as they are. r²SCAN+rVV10 in our DFT code (PAW, 480 eV, dipole correction) relaxed up to 6 Å on each side of the interface, and the same atoms of each slab alone, for up to three pairs of endings. The values are those of the pair with the highest work of separation less the cost of its two cuts, which is the potential's less what the bare slabs gain in DFT. Band edges are those of the unstrained bulk crystals in HSE06, plus any spin–orbit shift from r²SCAN in VASP, lined up by the atoms' potentials in each slab's middle, and followed to the interface along any field there.", "check_against_measurements": {"summary": "The valence offsets were compared with published measurements on 103 pairs, whatever face was measured, and the conduction offsets on 40, many of them derived from measured gaps. They were 0.91 and 0.93 eV off (root mean square). Half of the valence offsets were within 0.38 eV, but 19 missed by over 1 eV, and the worst by 3.9 eV. Sorted afterwards, those with a face that is said to be made neutral by a partly filled plane, or with a warning of a field, did no better than predicting no change, and those with a gap of over 6 eV were about 1.2 eV off. The work and the dipole are unchecked. About a fifth of the library was added after this comparison: most of its magnets, ordered alloys and semimetals, every crystal of over 24 atoms, and those with Pr, Nd or a noble gas.", "properties": {"valence offset": {"bar": "missed, with a mean error in a change of 0.92 eV, against a bar of 0.35 and 1.76 for predicting no change", "least_change_taken_as_resolved": "0.95 eV"}, "conduction offset": {"bar": "missed, with a mean error in a change of 0.70 eV, against a bar of 0.35 and 1.42 for predicting no change", "least_change_taken_as_resolved": "0.95 eV"}}}, "known_limit": "Our DFT code often warns that a k-mesh, which is shifted off Γ, lacks the crystal's symmetry. For 107 bulk crystals with that warning, the HSE06 gaps were within 0.1 eV of VASP's. Its effect on the slabs is untested.", "warnings": ["Nothing tests how far the two crystals would react in time, or whether this interface could be grown. Other faces, endings or oxygen contents can give very different values."], "caution": "Some of these results are doubtful; see the notes after them.", "substrate": {"formula": "ThOS", "space_group": "P4/nmm", "lattice_lengths_A": [3.967, 3.967, 6.753], "face": "(001)", "cells_in_the_ending": 1, "outer_planes_before_relaxing": "S, Th at 1.1 Å, O₂ at 2.4 Å", "on_the_relaxed_bare_face": "each element's outermost atom lies at a depth of 0.0 Å for S, 1.2 Å for Th and 2.5 Å for O", "hse06_gap_eV": 1.85, "r2scan_rvv10_gap_without_spin_orbit_coupling_eV": 1.46, "spin_orbit_coupling_included": true, "bare_ionisation_energy_eV": 6.82, "bare_electron_affinity_eV": 4.98}, "film": {"formula": "CdSe", "space_group": "F-43m", "lattice_lengths_A": [6.111, 6.111, 6.111], "face": "(100)", "cells_in_the_ending": 2, "outer_planes_before_relaxing": "Cd, Se₂ at 1.5 Å", "on_the_relaxed_bare_face": "each element's outermost atom lies at a depth of 0.0 Å for Cd and 0.1 Å for Se", "note": "The lattice lengths are the unstrained crystal's, and the bare levels the strained film's.", "hse06_gap_eV": 1.39, "r2scan_rvv10_gap_without_spin_orbit_coupling_eV": 1.01, "spin_orbit_coupling_included": true, "bare_ionisation_energy_eV": 5.92, "bare_electron_affinity_eV": 4.53}, "fit": "4 cells of CdSe(100) on 5 of ThOS(001), with [01-1] along [120], in 78.7 Å² and 184 atoms; the film is strained by +2.6% and +2.6% in the plane and −3.9% along its normal", "values": {"valence_offset_eV": 1.16, "conduction_offset_eV": 0.7, "work_of_separation_J_per_m2": 0.33, "shortest_distance_across_A": 2.77, "interface_dipole_eV": 0.25, "alignment": "staggered (type II), with the lower conduction edge in ThOS and the higher valence edge in CdSe"}, "standard_errors": {}, "definitions": {"valence_offset_eV": "The film's valence edge less the substrate's.", "conduction_offset_eV": "The film's conduction edge less the substrate's.", "work_of_separation_J_per_m2": "The energy to part the interface into two relaxed slabs, with the film still strained.", "shortest_distance_across_A": "The shortest distance between an atom of the substrate and one of the film.", "interface_dipole_eV": "How far joining raises the film's levels against the substrate's, from where a common vacuum level puts them."}, "search": ["the learned potential PET-MAD, with D3's dispersion, relaxed 32 placings of 2 pairs of endings, and has a work of separation of 0.33 J/m² for this one", "ThOS ends, before relaxing and in one cell of its face, in S, Th at 1.1 Å, O₂ at 2.4 Å", "CdSe(100) is made neutral by a partly filled outer plane, and ends, before relaxing and in 2 cells of its face, in Cd, Se₂ at 1.5 Å"], "other_endings": ["in the same DFT with CdSe ending in Se, Cd₂ at 1.5 Å, which ranks 0.17 J/m² behind: valence offset +0.69 eV, conduction offset +0.24 eV, dipole +0.94 eV and work of separation 0.44 J/m², with a bare ionisation energy of 7.07 eV for CdSe and Cd–S nearest across (its joined cell's furthest atom, of Se, moved 1.76 Å; less sure, for a rearranged joined cell)"], "bonding": "shortest distance across 2.77 Å (Cd–S, the film's atom first); contacts within 1.17 times their covalent radii and 0.7 Å of both atoms' shortest: Cd–S 2.5 per nm² at 2.77–2.79 Å, Se–Th 1.3 per nm² at 3.78 Å", "structure": {"cell_A": [[3.967, 7.934, 0.0], [-7.934, 3.967, 0.0], [0.0, 0.0, 64.0]], "symbols": "S Th O O Th S S Th O O Th S S Th O O Th S S Th O O Th S S Th O O Th S S Th O O Th S S Th O O Th S S Th O O Th S S Th O O Th S S Th O O Th S S Th O O Th S S Th O O Th S S Th O O Th S S Th O O Th S S Th O O Th S S Th O O Th S S Th O O Th S S Th O O Th S S Th O O Th S S Th O O Th S Cd Se Se Cd Cd Se Se Cd Cd Se Se Cd Cd Se Se Cd Cd Se Se Cd Cd Se Se Cd Cd Se Se Cd Cd Se Se Cd Cd Se Se Cd Cd Se Se Cd Cd Se Se Cd Cd Se Se Cd Cd Se Se Cd Cd Se Se Cd Cd Se Se Cd Cd Se Se Cd", "substrate_atoms": 120, "positions_from_the_learned_potential_A": [[-1.99, 3.97, 7.65], [-3.97, 5.95, 8.78], [-3.96, 3.97, 10.11], [-1.98, 5.95, 10.11], [-1.98, 3.97, 11.45], [-3.97, 5.95, 12.54], [-1.98, 3.97, 14.41], [-3.97, 5.95, 15.5], [-3.97, 3.97, 16.85], [-1.98, 5.95, 16.85], [-1.98, 3.97, 18.2], [-3.97, 5.95, 19.29], [-1.98, 3.97, 21.17], [-3.97, 5.95, 22.25], [-3.97, 3.97, 23.6], [-1.98, 5.95, 23.6], [-1.98, 3.97, 24.95], [-3.97, 5.95, 26.04], [-1.98, 3.97, 27.92], [-3.97, 5.94, 29.0], [-3.97, 3.96, 30.33], [-1.97, 5.95, 30.35], [-1.98, 3.96, 31.63], [-3.93, 5.87, 32.83], [-1.99, 7.94, 7.65], [-3.97, 9.92, 8.78], [-3.96, 7.93, 10.11], [-1.98, 9.92, 10.11], [-1.98, 7.94, 11.45], [-3.97, 9.92, 12.54], [-1.98, 7.93, 14.41], [-3.97, 9.92, 15.5], [-3.97, 7.93, 16.85], [-1.98, 9.92, 16.85], [-1.98, 7.93, 18.2], [-3.97, 9.92, 19.29], [-1.98, 7.93, 21.17], [-3.97, 9.92, 22.25], [-3.97, 7.93, 23.6], [-1.98, 9.92, 23.6], [-1.98, 7.93, 24.95], [-3.97, 9.92, 26.04], [-1.98, 7.93, 27.92], [-3.96, 9.92, 29.0], [-3.96, 7.91, 30.35], [-1.99, 9.91, 30.33], [-2.01, 7.94, 31.67], [-3.96, 9.94, 32.75], [-5.96, 3.97, 7.65], [-0.0, 1.98, 8.78], [-7.93, 3.97, 10.11], [-5.95, 5.95, 10.11], [-5.95, 3.97, 11.45], [0.0, 1.98, 12.54], [-5.95, 3.97, 14.41], [0.0, 1.98, 15.5], [0.0, 0.0, 16.85], [-5.95, 5.95, 16.85], [-5.95, 3.97, 18.2], [0.0, 1.98, 19.29], [-5.95, 3.97, 21.17], [0.0, 1.98, 22.25], [0.0, 0.0, 23.6], [-5.95, 5.95, 23.6], [-5.95, 3.97, 24.95], [0.0, 1.98, 26.04], [-5.95, 3.97, 27.92], [0.01, 2.0, 28.99], [0.0, 0.02, 30.34], [-5.94, 5.95, 30.35], [-5.97, 3.99, 31.71], [-0.04, 2.07, 32.79], [1.98, 3.97, 7.65], [-0.0, 5.95, 8.78], [0.0, 3.97, 10.11], [1.99, 5.95, 10.11], [1.98, 3.97, 11.45], [0.0, 5.95, 12.54], [1.98, 3.97, 14.41], [0.0, 5.95, 15.5], [0.0, 3.97, 16.85], [1.98, 5.95, 16.85], [1.98, 3.97, 18.2], [0.0, 5.95, 19.29], [1.98, 3.97, 21.17], [0.0, 5.95, 22.25], [0.0, 3.97, 23.6], [1.98, 5.95, 23.6], [1.98, 3.97, 24.95], [0.0, 5.95, 26.04], [1.98, 3.97, 27.92], [0.01, 5.95, 28.99], [0.01, 3.98, 30.32], [2.0, 5.96, 30.33], [-5.93, 7.92, 31.71], [0.08, 5.94, 32.76], [1.98, 7.94, 7.65], [-0.0, 9.92, 8.78], [0.0, 7.93, 10.11], [-1.98, 1.98, 10.11], [1.98, 7.94, 11.45], [-3.97, 1.98, 12.54], [1.98, 7.93, 14.41], [-3.97, 1.98, 15.5], [0.0, 7.93, 16.85], [-1.98, 1.98, 16.85], [1.98, 7.93, 18.2], [-3.97, 1.98, 19.29], [1.98, 7.93, 21.17], [-3.97, 1.98, 22.25], [0.0, 7.93, 23.6], [-1.98, 1.98, 23.6], [1.98, 7.93, 24.95], [-3.97, 1.98, 26.04], [1.98, 7.93, 27.92], [-0.02, 9.91, 28.99], [0.0, 7.93, 30.36], [-2.0, 1.98, 30.34], [2.01, 7.94, 31.64], [-0.08, 9.91, 32.78], [-0.9, 1.24, 56.35], [-1.8, 9.39, 56.28], [-3.99, 5.0, 56.28], [-1.9, 4.21, 54.78], [-5.87, 6.2, 54.78], [-6.87, 4.22, 53.28], [-2.88, 2.22, 53.28], [-2.89, 7.19, 51.82], [-4.88, 3.22, 51.82], [-1.9, 9.17, 50.36], [-3.89, 5.2, 50.36], [-3.89, 10.16, 48.89], [-5.87, 6.2, 48.89], [-6.86, 4.21, 47.42], [-2.89, 2.23, 47.42], [-0.91, 1.24, 45.95], [-4.88, 3.22, 45.95], [-1.9, 9.17, 44.49], [-3.89, 5.2, 44.49], [-1.9, 4.21, 43.02], [-5.87, 6.2, 43.02], [-6.86, 4.21, 41.55], [-2.89, 2.23, 41.55], [-0.91, 1.24, 40.08], [-4.88, 3.22, 40.08], [-1.98, 9.23, 38.63], [-4.01, 5.24, 38.65], [-3.89, 10.05, 36.9], [0.14, 8.23, 37.35], [-6.75, 4.08, 35.41], [-2.3, 2.04, 35.94], [-4.51, 2.98, 35.33], [-2.88, 7.19, 56.35], [0.19, 3.44, 56.28], [1.96, 6.99, 56.28], [-3.89, 10.16, 54.78], [0.08, 8.18, 54.78], [-0.92, 6.2, 53.28], [-4.87, 8.17, 53.28], [-0.91, 1.24, 51.82], [1.07, 5.2, 51.82], [0.08, 3.22, 50.36], [2.07, 7.19, 50.36], [-1.9, 4.21, 48.89], [0.08, 8.18, 48.89], [-0.91, 6.2, 47.42], [-4.88, 8.18, 47.42], [-2.89, 7.19, 45.95], [1.07, 5.2, 45.95], [0.08, 3.22, 44.49], [2.07, 7.19, 44.49], [-3.89, 10.16, 43.02], [0.08, 8.18, 43.02], [-0.91, 6.2, 41.55], [-4.88, 8.18, 41.55], [-2.89, 7.19, 40.08], [1.07, 5.2, 40.08], [0.15, 3.2, 38.65], [2.18, 7.11, 38.62], [-1.91, 4.27, 37.35], [-5.94, 6.11, 36.98], [-1.44, 6.55, 36.0], [-5.1, 8.12, 35.43], [0.66, 5.37, 35.39]], "relaxed_positions_A": [[-1.99, 3.97, 7.65], [-3.97, 5.95, 8.78], [-3.96, 3.97, 10.11], [-1.98, 5.95, 10.11], [-1.98, 3.97, 11.45], [-3.97, 5.95, 12.54], [-1.98, 3.97, 14.41], [-3.97, 5.95, 15.5], [-3.97, 3.97, 16.85], [-1.98, 5.95, 16.85], [-1.98, 3.97, 18.2], [-3.97, 5.95, 19.29], [-1.98, 3.97, 21.17], [-3.97, 5.95, 22.25], [-3.97, 3.97, 23.6], [-1.98, 5.95, 23.6], [-1.98, 3.97, 24.95], [-3.97, 5.95, 26.04], [-1.98, 3.97, 27.92], [-3.97, 5.94, 29.01], [-3.97, 3.96, 30.34], [-1.97, 5.95, 30.36], [-1.98, 3.97, 31.67], [-3.93, 5.87, 32.85], [-1.99, 7.94, 7.65], [-3.97, 9.92, 8.78], [-3.96, 7.93, 10.11], [-1.98, 9.92, 10.11], [-1.98, 7.94, 11.45], [-3.97, 9.92, 12.54], [-1.98, 7.93, 14.41], [-3.97, 9.92, 15.5], [-3.97, 7.93, 16.85], [-1.98, 9.92, 16.85], [-1.98, 7.93, 18.2], [-3.97, 9.92, 19.29], [-1.98, 7.93, 21.17], [-3.97, 9.92, 22.25], [-3.97, 7.93, 23.6], [-1.98, 9.92, 23.6], [-1.98, 7.93, 24.95], [-3.97, 9.92, 26.04], [-1.98, 7.93, 27.92], [-3.96, 9.92, 29.01], [-3.96, 7.91, 30.36], [-1.99, 9.91, 30.33], [-2.01, 7.94, 31.68], [-3.96, 9.94, 32.77], [-5.96, 3.97, 7.65], [-0.0, 1.98, 8.78], [-7.93, 3.97, 10.11], [-5.95, 5.95, 10.11], [-5.95, 3.97, 11.45], [0.0, 1.98, 12.54], [-5.95, 3.97, 14.41], [0.0, 1.98, 15.5], [0.0, 0.0, 16.85], [-5.95, 5.95, 16.85], [-5.95, 3.97, 18.2], [0.0, 1.98, 19.29], [-5.95, 3.97, 21.17], [0.0, 1.98, 22.25], [0.0, 0.0, 23.6], [-5.95, 5.95, 23.6], [-5.95, 3.97, 24.95], [0.0, 1.98, 26.04], [-5.95, 3.97, 27.92], [0.01, 2.0, 29.01], [-0.0, 0.03, 30.34], [-5.94, 5.95, 30.36], [-5.97, 3.99, 31.75], [-0.04, 2.07, 32.81], [1.98, 3.97, 7.65], [-0.0, 5.95, 8.78], [0.0, 3.97, 10.11], [1.99, 5.95, 10.11], [1.98, 3.97, 11.45], [0.0, 5.95, 12.54], [1.98, 3.97, 14.41], [0.0, 5.95, 15.5], [0.0, 3.97, 16.85], [1.98, 5.95, 16.85], [1.98, 3.97, 18.2], [0.0, 5.95, 19.29], [1.98, 3.97, 21.17], [0.0, 5.95, 22.25], [0.0, 3.97, 23.6], [1.98, 5.95, 23.6], [1.98, 3.97, 24.95], [0.0, 5.95, 26.04], [1.98, 3.97, 27.92], [0.01, 5.95, 29.0], [0.01, 3.98, 30.33], [2.0, 5.95, 30.33], [-5.93, 7.92, 31.74], [0.09, 5.94, 32.8], [1.98, 7.94, 7.65], [-0.0, 9.92, 8.78], [0.0, 7.93, 10.11], [-1.98, 1.98, 10.11], [1.98, 7.94, 11.45], [-3.97, 1.98, 12.54], [1.98, 7.93, 14.41], [-3.97, 1.98, 15.5], [0.0, 7.93, 16.85], [-1.98, 1.98, 16.85], [1.98, 7.93, 18.2], [-3.97, 1.98, 19.29], [1.98, 7.93, 21.17], [-3.97, 1.98, 22.25], [0.0, 7.93, 23.6], [-1.98, 1.98, 23.6], [1.98, 7.93, 24.95], [-3.97, 1.98, 26.04], [1.98, 7.93, 27.92], [-0.01, 9.92, 29.0], [-0.0, 7.93, 30.36], [-2.0, 1.99, 30.35], [2.01, 7.93, 31.66], [-0.09, 9.91, 32.82], [-0.91, 1.22, 56.41], [-1.81, 9.37, 56.33], [-4.0, 4.98, 56.34], [-1.92, 4.19, 54.84], [-5.88, 6.18, 54.84], [-6.88, 4.2, 53.34], [-2.9, 2.2, 53.34], [-2.91, 7.17, 51.88], [-4.89, 3.2, 51.88], [-1.92, 9.15, 50.41], [-3.9, 5.18, 50.41], [-3.9, 10.14, 48.95], [-5.88, 6.18, 48.95], [-6.87, 4.19, 47.48], [-2.91, 2.21, 47.48], [-0.92, 1.22, 46.01], [-4.89, 3.2, 46.01], [-1.92, 9.15, 44.54], [-3.9, 5.18, 44.54], [-1.92, 4.19, 43.08], [-5.88, 6.18, 43.08], [-6.87, 4.19, 41.61], [-2.91, 2.21, 41.61], [-0.92, 1.22, 40.14], [-4.89, 3.2, 40.14], [-2.0, 9.22, 38.67], [-4.02, 5.22, 38.7], [-3.91, 10.06, 36.96], [0.11, 8.19, 37.42], [-6.74, 4.07, 35.45], [-2.32, 2.0, 36.03], [-4.52, 2.94, 35.39], [-2.9, 7.17, 56.41], [0.17, 3.42, 56.33], [1.95, 6.97, 56.34], [-3.9, 10.14, 54.84], [0.07, 8.16, 54.84], [-0.93, 6.18, 53.34], [-4.88, 8.15, 53.34], [-0.92, 1.22, 51.88], [1.06, 5.18, 51.88], [0.07, 3.2, 50.41], [2.05, 7.17, 50.41], [-1.92, 4.19, 48.95], [0.07, 8.16, 48.95], [-0.92, 6.18, 47.48], [-4.89, 8.16, 47.48], [-2.91, 7.17, 46.01], [1.06, 5.18, 46.01], [0.07, 3.2, 44.54], [2.05, 7.17, 44.54], [-3.9, 10.14, 43.08], [0.07, 8.16, 43.08], [-0.92, 6.18, 41.61], [-4.89, 8.16, 41.61], [-2.91, 7.17, 40.14], [1.06, 5.18, 40.14], [0.16, 3.18, 38.69], [2.17, 7.09, 38.66], [-1.93, 4.24, 37.44], [-5.94, 6.1, 37.03], [-1.46, 6.5, 36.04], [-5.1, 8.1, 35.47], [0.66, 5.35, 35.44]], "largest_force_eV_per_A": 0.066}, "notes_on_the_results": {"warnings": ["CdSe's bare levels, and so the dipole, are those of its partly filled plane, and may be far from a real surface's. So may the line-up, where the crystals hardly bond.", "The joined cell has rearranged, moving an atom of Cd in CdSe by 1.3 Å, and another search could end elsewhere.", "Alone, the slab of CdSe has rearranged, moving an atom of Cd by 1.3 Å, much as in the joined cell. Its bare levels are that slab's, and the work is measured against it."]}, "run_times": ["structure search with the learned potential PET-MAD and D3 (184 atoms): 343 s on 16 vCPUs (AMD EPYC).", "r²SCAN+rVV10 potentials and edges of a bulk crystal in our DFT code, 2 runs (2 to 6 atoms): 6 to 9 s each on 16 vCPUs (Intel Xeon).", "HSE06 band edges of a bulk crystal in our DFT code, 2 runs (2 to 6 atoms): 6 to 11 s each on 16 vCPUs (AMD EPYC, Intel Xeon).", "r²SCAN+rVV10 relaxation of a slab in our DFT code, 5 runs (64 to 184 atoms): 61 to 1,436 s each on 16 vCPUs (AMD EPYC, Intel Xeon).", "r²SCAN+rVV10 single point of a slab in our DFT code, 2 runs (184 atoms): 447 to 466 s each on 60 vCPUs (AMD EPYC, Intel Xeon).", "r²SCAN+rVV10 single point of a slab in our DFT code, 3 runs (64 to 120 atoms): 98 to 159 s each on 16 vCPUs (AMD EPYC)."]}